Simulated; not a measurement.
{"material": "R-3m GeSb₂Te₄(0001) on Pnma MgB₄(100)", "family": "junctions of semiconductors and insulators", "design": {"substrate": "MgB4", "film": "GeSb2Te4", "fit": 1}, "method": "One abrupt interface between two stoichiometric slabs in vacuum, at 0 K, with the film strained to the substrate. Indices are on the axes of each space group's standard setting. Each crystal was relaxed beforehand in r²SCAN+rVV10 in VASP. The learned potential PET-MAD ranked its faces and endings, and with D3 chose the arrangement, and but for magnetic metals and some other magnets set the film's thinning and inner displacements and each slab's far face, which DFT holds as they are. r²SCAN+rVV10 in our DFT code (PAW, 480 eV, dipole correction) relaxed up to 6 Å on each side of the interface, and the same atoms of each slab alone, for up to three pairs of endings. The values are those of the pair with the highest work of separation less the cost of its two cuts, which is the potential's less what the bare slabs gain in DFT. Band edges are those of the unstrained bulk crystals in HSE06, plus any spin–orbit shift, lined up by the atoms' potentials in each slab's middle, and followed to the interface along any field there. The spin–orbit shifts of GeSb₂Te₄ are HSE06's own, on that build. They're how far the whole zone's edges move, against the mean potential, when the coupling is turned on. A bare slab's levels follow its field only until a band edge reaches the Fermi level, but the dipole follows it all the way, as the joined cell's levels do.", "check_against_measurements": {"summary": "The valence offsets were compared with published measurements on 103 pairs, whatever face was measured, and the conduction offsets on 40, many of them derived from measured gaps. They were 0.91 and 0.93 eV off (root mean square). Half of the valence offsets were within 0.38 eV, but 19 missed by over 1 eV, and the worst by 3.9 eV. Sorted afterwards, those with a face that is said to be made neutral by a partly filled plane, or with a warning of a field, did no better than predicting no change, and those with a gap of over 6 eV were about 1.2 eV off. The work and the dipole are unchecked. About a fifth of the library was added after this comparison: most of its magnets, ordered alloys and semimetals, every crystal of over 24 atoms, and those with Pr, Nd or a noble gas.", "properties": {"valence offset": {"bar": "missed, with a mean error in a change of 0.92 eV, against a bar of 0.35 and 1.76 for predicting no change", "least_change_taken_as_resolved": "0.95 eV"}, "conduction offset": {"bar": "missed, with a mean error in a change of 0.70 eV, against a bar of 0.35 and 1.42 for predicting no change", "least_change_taken_as_resolved": "0.95 eV"}}}, "known_limit": "Our DFT code often warns that a k-mesh, which is shifted off Γ, lacks the crystal's symmetry. For 107 bulk crystals with that warning, the HSE06 gaps were within 0.1 eV of VASP's. Its effect on the slabs is untested.", "warnings": ["GeSb₂Te₄ is a small ordered cell, which stands for a crystal whose mixed atoms are usually disordered. Its gap and band edges may differ from a random one's by a few tenths of an eV.", "Nothing tests how far the two crystals would react in time, or whether this interface could be grown. Other faces, endings or oxygen contents can give very different values."], "caution": "Some of these results are doubtful; see the notes after them.", "substrate": {"formula": "MgB4", "space_group": "Pnma", "lattice_lengths_A": [5.467, 4.377, 7.393], "face": "(100)", "cells_in_the_ending": 1, "outer_planes_before_relaxing": "MgB, B₂ at 0.5 Å, B at 1.0 Å, B at 1.3 Å", "on_the_relaxed_bare_face": "each element's outermost atom lies at a depth of 0.0 Å for B and 0.0 Å for Mg", "hse06_gap_eV": 0.66, "r2scan_rvv10_gap_without_spin_orbit_coupling_eV": 0.44, "spin_orbit_coupling_included": false, "bare_ionisation_energy_eV": null, "bare_electron_affinity_eV": null}, "film": {"formula": "GeSb2Te4", "space_group": "R-3m", "lattice_lengths_A": [4.26, 4.26, 41.25], "face": "(0001)", "cells_in_the_ending": 1, "outer_planes_before_relaxing": "Te, Sb at 1.7 Å", "on_the_relaxed_bare_face": "each element's outermost atom lies at a depth of 0.0 Å for Te, 1.7 Å for Sb and 5.3 Å for Ge", "note": "The lattice lengths are the unstrained crystal's, and the bare levels the strained film's.", "hse06_gap_eV": 0.12, "r2scan_rvv10_gap_without_spin_orbit_coupling_eV": 0.31, "spin_orbit_coupling_included": true, "bare_ionisation_energy_eV": 4.68, "bare_electron_affinity_eV": 4.56}, "fit": "2 cells of GeSb₂Te₄(0001) on 1 of MgB₄(100), with [1-210] along [010], in 32.4 Å² and 108 atoms; the film is strained by +2.8% and +0.2% in the plane and −1.6% along its normal", "values": {"valence_offset_eV": null, "conduction_offset_eV": null, "work_of_separation_J_per_m2": 0.46, "shortest_distance_across_A": 2.94, "interface_dipole_eV": null, "alignment": null}, "standard_errors": {"valence_offset_eV": null, "conduction_offset_eV": null, "interface_dipole_eV": null}, "definitions": {"valence_offset_eV": "The film's valence edge less the substrate's.", "conduction_offset_eV": "The film's conduction edge less the substrate's.", "work_of_separation_J_per_m2": "The energy to part the interface into two relaxed slabs, with the film still strained.", "shortest_distance_across_A": "The shortest distance between an atom of the substrate and one of the film.", "interface_dipole_eV": "How far joining raises the film's levels against the substrate's, from where a common vacuum level puts them.", "standard_errors": "Rough allowances for tied endings, a field in a slab, charge in r²SCAN's bands or a semimetal's gap on the k-mesh. They aren't statistical, and leave out the method's own error."}, "search": ["the learned potential PET-MAD, with D3's dispersion, relaxed 32 placings, and has a work of separation of 0.61 J/m² for this one", "MgB₄ ends, before relaxing and in one cell of its face, in MgB, B₂ at 0.5 Å, B at 1.0 Å, B at 1.3 Å", "GeSb₂Te₄ ends, before relaxing and in one cell of its face, in Te, Sb at 1.7 Å"], "other_endings": [], "bonding": "shortest distance across 2.94 Å (Te–B, the film's atom first); contacts within 1.17 times their covalent radii and 0.7 Å of both atoms' shortest: Te–Mg 6.2 per nm² at 3.20–3.21 Å", "structure": {"cell_A": [[4.377, 0.0, 0.0], [0.0, 7.393, 0.0], [0.0, 0.0, 60.48]], "symbols": "Mg B B B B B B B B Mg Mg B B B B B B B B Mg Mg B B B B B B B B Mg Mg B B B B B B B B Mg Mg B B B B B B B B Mg Mg B B B B B B B B Mg Mg B B B B B B B B Mg Mg B B B B B B B B Mg Te Sb Te Ge Te Sb Te Te Sb Te Ge Te Sb Te Te Sb Te Ge Te Sb Te Te Sb Te Ge Te Sb Te", "substrate_atoms": 80, "positions_from_the_learned_potential_A": [[1.1, 6.39, 6.76], [1.09, 2.84, 6.76], [0.28, 4.25, 6.79], [1.9, 4.25, 6.79], [1.09, 1.24, 7.25], [3.28, 5.04, 7.22], [4.12, 0.55, 8.01], [2.45, 0.55, 8.01], [3.28, 6.38, 8.3], [3.28, 2.72, 7.98], [1.1, 4.65, 9.06], [1.09, 1.08, 9.07], [0.25, 6.91, 9.38], [1.93, 6.91, 9.38], [1.09, 2.53, 9.94], [3.28, 6.22, 10.16], [4.12, 3.22, 10.67], [2.45, 3.23, 10.67], [3.28, 4.79, 11.13], [3.28, 1.03, 11.17], [1.09, 6.37, 11.65], [1.09, 2.6, 11.7], [0.25, 4.16, 12.14], [1.93, 4.16, 12.14], [1.09, 1.13, 12.62], [3.28, 4.82, 12.94], [4.12, 0.46, 13.41], [2.44, 0.46, 13.41], [3.28, 6.3, 13.86], [3.28, 2.67, 13.9], [1.09, 4.72, 14.39], [1.09, 1.09, 14.43], [0.25, 6.93, 14.87], [1.93, 6.93, 14.87], [1.09, 2.57, 15.35], [3.28, 6.27, 15.67], [4.12, 3.23, 16.15], [2.44, 3.23, 16.15], [3.28, 4.79, 16.59], [3.28, 1.03, 16.63], [1.09, 6.37, 17.12], [1.09, 2.6, 17.16], [0.25, 4.16, 17.61], [1.93, 4.16, 17.61], [1.09, 1.13, 18.08], [3.28, 4.82, 18.41], [4.12, 0.46, 18.88], [2.44, 0.46, 18.88], [3.28, 6.3, 19.33], [3.28, 2.67, 19.37], [1.09, 4.72, 19.86], [1.09, 1.09, 19.9], [0.25, 6.93, 20.34], [1.93, 6.93, 20.34], [1.09, 2.57, 20.82], [3.28, 6.27, 21.14], [4.12, 3.23, 21.62], [2.44, 3.23, 21.62], [3.28, 4.79, 22.06], [3.28, 1.03, 22.1], [1.1, 6.38, 22.69], [1.09, 2.62, 22.66], [0.26, 4.18, 23.1], [1.93, 4.18, 23.09], [1.09, 1.18, 23.61], [3.28, 4.87, 23.84], [4.13, 0.47, 24.38], [2.44, 0.48, 24.38], [3.28, 6.32, 24.74], [3.29, 2.69, 24.68], [1.1, 4.75, 25.8], [1.09, 1.05, 25.46], [0.25, 6.91, 25.81], [1.94, 6.91, 25.81], [1.1, 2.46, 26.45], [3.28, 6.2, 26.56], [4.08, 3.2, 26.87], [2.5, 3.19, 26.87], [3.28, 4.65, 27.27], [3.3, 1.0, 27.43], [3.29, 2.14, 53.72], [1.1, 0.92, 52.06], [3.29, 7.11, 50.07], [3.28, 2.21, 48.44], [1.1, 0.99, 46.77], [1.1, 3.46, 44.79], [3.29, 2.24, 43.12], [1.1, 0.96, 40.23], [3.28, 7.12, 38.56], [3.29, 2.21, 36.58], [1.1, 0.98, 34.91], [1.1, 3.42, 33.16], [3.29, 2.35, 31.32], [1.11, 0.97, 29.5], [1.11, 5.84, 53.72], [3.29, 4.62, 52.06], [1.1, 3.41, 50.07], [1.1, 5.91, 48.44], [3.29, 4.68, 46.77], [3.29, 7.15, 44.79], [1.1, 5.94, 43.12], [3.29, 4.65, 40.23], [1.1, 3.43, 38.56], [1.1, 5.9, 36.58], [3.28, 4.67, 34.91], [3.29, 7.22, 33.25], [1.11, 6.07, 31.27], [3.29, 4.82, 29.64]], "relaxed_positions_A": [[1.1, 6.39, 6.76], [1.09, 2.84, 6.76], [0.28, 4.25, 6.79], [1.9, 4.25, 6.79], [1.09, 1.24, 7.25], [3.28, 5.04, 7.22], [4.12, 0.55, 8.01], [2.45, 0.55, 8.01], [3.28, 6.38, 8.3], [3.28, 2.72, 7.98], [1.1, 4.65, 9.06], [1.09, 1.08, 9.07], [0.25, 6.91, 9.38], [1.93, 6.91, 9.38], [1.09, 2.53, 9.94], [3.28, 6.22, 10.16], [4.12, 3.22, 10.67], [2.45, 3.23, 10.67], [3.28, 4.79, 11.13], [3.28, 1.03, 11.17], [1.09, 6.37, 11.65], [1.09, 2.6, 11.7], [0.25, 4.16, 12.14], [1.93, 4.16, 12.14], [1.09, 1.13, 12.62], [3.28, 4.82, 12.94], [4.12, 0.46, 13.41], [2.44, 0.46, 13.41], [3.28, 6.3, 13.86], [3.28, 2.67, 13.9], [1.09, 4.72, 14.39], [1.09, 1.09, 14.43], [0.25, 6.93, 14.87], [1.93, 6.93, 14.87], [1.09, 2.57, 15.35], [3.28, 6.27, 15.67], [4.12, 3.23, 16.15], [2.44, 3.23, 16.15], [3.28, 4.79, 16.59], [3.28, 1.03, 16.63], [1.09, 6.37, 17.12], [1.09, 2.6, 17.16], [0.25, 4.16, 17.61], [1.93, 4.16, 17.61], [1.09, 1.13, 18.08], [3.28, 4.82, 18.41], [4.12, 0.46, 18.88], [2.44, 0.46, 18.88], [3.28, 6.3, 19.33], [3.28, 2.67, 19.37], [1.09, 4.72, 19.86], [1.09, 1.09, 19.9], [0.25, 6.93, 20.34], [1.93, 6.93, 20.34], [1.09, 2.57, 20.82], [3.28, 6.27, 21.14], [4.12, 3.23, 21.62], [2.44, 3.23, 21.62], [3.28, 4.79, 22.06], [3.28, 1.03, 22.1], [1.09, 6.33, 22.84], [1.09, 2.63, 22.65], [0.25, 4.18, 23.07], [1.93, 4.18, 23.07], [1.09, 1.19, 23.61], [3.28, 4.86, 23.83], [4.12, 0.5, 24.39], [2.44, 0.5, 24.39], [3.28, 6.31, 24.73], [3.28, 2.77, 24.76], [1.09, 4.98, 26.81], [1.09, 1.07, 25.45], [0.26, 6.89, 25.77], [1.93, 6.89, 25.77], [1.09, 2.36, 26.6], [3.28, 6.15, 26.53], [4.07, 3.08, 27.05], [2.49, 3.08, 27.06], [3.28, 4.52, 27.1], [3.28, 0.91, 27.47], [3.3, 2.24, 54.07], [1.11, 1.02, 52.4], [3.3, 7.21, 50.42], [3.3, 2.31, 48.79], [1.11, 1.09, 47.12], [1.11, 3.56, 45.13], [3.3, 2.34, 43.46], [1.11, 1.05, 40.57], [3.29, 7.22, 38.91], [3.3, 2.31, 36.92], [1.11, 1.08, 35.26], [1.12, 3.54, 33.52], [3.3, 2.48, 31.65], [1.11, 1.07, 29.8], [1.12, 5.94, 54.07], [3.3, 4.72, 52.4], [1.12, 3.51, 50.42], [1.11, 6.0, 48.79], [3.3, 4.78, 47.12], [3.3, 7.25, 45.13], [1.11, 6.04, 43.46], [3.3, 4.75, 40.57], [1.11, 3.53, 38.91], [1.11, 6.0, 36.92], [3.3, 4.77, 35.26], [3.31, 7.3, 33.61], [1.11, 6.17, 31.66], [3.31, 4.91, 30.01]], "largest_force_eV_per_A": 0.05}, "notes_on_the_results": {"warnings": ["The slab of MgB₄ carries a field. The values are less sure for that.", "Alone, the slab of MgB₄ has states deep in its gap, as a face that isn't fully reconstructed does. Its bare levels, the dipole and the work may therefore be far from a real surface's, and so may the line-up where the crystals hardly bond.", "Spin–orbit coupling may close or invert GeSb₂Te₄'s gap, so its edges may be out by a few tenths of an eV.", "The joined cell has rearranged, moving an atom of Mg in MgB₄ by 1.5 Å, and another search could end elsewhere.", "Alone, the slab of MgB₄ has rearranged, moving an atom of Mg by 1.4 Å, much as in the joined cell. Its bare levels are that slab's, and the work is measured against it.", "The comparison with measurements had no search of the whole zone, and took every spin–orbit shift from r²SCAN, so it doesn't test how the edges of GeSb₂Te₄ are found here."], "why_null": "Values of bare_ionisation_energy_eV, bare_electron_affinity_eV, valence_offset_eV, conduction_offset_eV, interface_dipole_eV and alignment that aren't known to be sound are left out."}, "run_times": ["structure search with the learned potential PET-MAD and D3 (108 atoms): 132 s on 16 vCPUs (Intel Xeon).", "r²SCAN+rVV10 potentials and edges of a bulk crystal in our DFT code, 2 runs (7 to 20 atoms): 4 to 18 s each on 16 vCPUs (AMD EPYC, Intel Xeon).", "HSE06 band edges of a bulk crystal in our DFT code, 2 runs (7 to 20 atoms): 6 to 31 s each on 16 vCPUs (AMD EPYC).", "r²SCAN+rVV10 relaxation of a slab in our DFT code, 3 runs (28 to 108 atoms): 28 to 739 s each on 16 vCPUs (Intel Xeon).", "r²SCAN+rVV10 single point of a slab in our DFT code, 3 runs (28 to 108 atoms): 15 to 176 s each on 16 vCPUs (AMD EPYC, Intel Xeon).", "HSE06 band edges of MgB₄, at listed points and over the zone, in our DFT code (20 atoms): 13 s on 16 vCPUs (AMD EPYC).", "HSE06 band edges of GeSb₂Te₄, at listed points and over the zone, in our DFT code (7 atoms): 35 s on 16 vCPUs (Intel Xeon).", "HSE06 band edges of GeSb₂Te₄ over the zone, without and with spin–orbit coupling, each started from r²SCAN, in our DFT code (7 atoms): 131 s on 16 vCPUs (Intel Xeon)."]}